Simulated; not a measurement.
{"series": "Local modes of C_O–Ga_In in bixbyite In₂O₃, by charge", "what_changes": "the charge", "about": "These values are gathered from the members' own records, and the series may have further members that aren't given here. A pair of members is compared in the methods that have both. The methods disagree on it if two put it in opposite orders, each by more than any stated margin, and it's otherwise too close to tell if one is within that margin. Signs are counted likewise. A percentage is null where the mean size is within the margin. Agreement between methods doesn't show that they're right.", "quantities": [{"quantity": "the harmonic wavenumber of the highest local vibrational mode of the defect's light atoms and their neighbours, in cm⁻¹", "methods_and_checks": ["Plane-wave PAW DFT in VASP, by finite displacements, in cells of 64 to 224 sites. Each method relaxes the defect itself, on one fixed lattice. A mode counts as local only outside the host's phonon bands, so a defect with none may still vibrate faster than one whose mode lies in a gap between them. Another method's value is for the mode that is highest in r²SCAN, though it may not be that method's own highest. It's r²SCAN's value times their ratio, which may be from a smaller cell or fewer k-points. A small v is a vacancy. For modes of heavier atoms, r²SCAN passed a check against 45 measured lines in semiconductors, with none in an oxide. It found no mode for one. Its harmonic values of the rest were 2.0% off on average and 9% at worst, and its changes between defects in one host were 8% off, with the right sign in 269 of the 270 that were over 3%. HSE06 was about 2% off, and PBEsol and RPBE 3 to 4% too low."], "members": [{"member": "+2", "note": "In r²SCAN it lies 128% above the host's phonon bands. The light atom with the largest share is C (68%), which is nearest to O at 1.27 Å and O at 1.27 Å.", "r²SCAN": 1432.0, "HSE06": 1490.0, "PBEsol": 1444.0, "RPBE": 1411.0}, {"member": "+4", "note": "In r²SCAN it lies 134% above the host's phonon bands. The light atom with the largest share is C (68%), which is nearest to O at 1.27 Å and O at 1.27 Å.", "r²SCAN": 1470.0, "HSE06": 1527.0, "PBEsol": 1474.0, "RPBE": 1453.0}], "agreement": {"margin": 10.0, "all methods": {"on_each_member's_sign": {"agree": 2, "disagree": 0}, "on_each_pair's_order": {"agree": 1, "disagree": 0}}, "HSE06 against r²SCAN": {"on_each_member's_sign": {"agree": 2, "disagree": 0}, "on_each_pair's_order": {"agree": 1, "disagree": 0}, "mean_difference": 57.5, "mean_absolute_difference_as_percent_of_the_mean_size": 4.0, "mean_absolute_difference_in_changes_between_members_as_percent_of_their_mean_size": 2.6}, "PBEsol against r²SCAN": {"on_each_member's_sign": {"agree": 2, "disagree": 0}, "on_each_pair's_order": {"agree": 1, "disagree": 0}, "mean_difference": 8.0, "mean_absolute_difference_as_percent_of_the_mean_size": 0.6, "mean_absolute_difference_in_changes_between_members_as_percent_of_their_mean_size": 21.1}, "RPBE against r²SCAN": {"on_each_member's_sign": {"agree": 2, "disagree": 0}, "on_each_pair's_order": {"agree": 1, "disagree": 0}, "mean_difference": -19.0, "mean_absolute_difference_as_percent_of_the_mean_size": 1.3, "mean_absolute_difference_in_changes_between_members_as_percent_of_their_mean_size": 10.5}}}]}